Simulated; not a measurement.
{"material": "Pm-3m NbO(110) on I4₁/amd TiO₂(101)", "family": "metals on semiconductors and insulators", "design": {"substrate": "TiO2 I4_1/amd", "film": "NbO", "fit": 1}, "method": "One abrupt interface between two stoichiometric slabs in vacuum, at 0 K, with the film strained to the substrate. Indices are on the axes of each space group's standard setting. Each crystal was relaxed beforehand in r²SCAN+rVV10 in VASP. The learned potential PET-MAD ranked its faces and endings, and with D3 chose the arrangement, and but for magnetic metals and some other magnets set the film's thinning and inner displacements and each slab's far face, which DFT holds as they are. r²SCAN+rVV10 in our DFT code (PAW, 480 eV, dipole correction) relaxed up to 6 Å on each side of the interface, and the same atoms of each slab alone, for up to three pairs of endings. The values are those of the pair with the highest work of separation less the cost of its two cuts, which is the potential's less what the bare slabs gain in DFT. Band edges are those of the unstrained bulk crystals in HSE06, plus any spin–orbit shift from r²SCAN in VASP, lined up by the atoms' potentials in each slab's middle, and followed to the interface along any field there.", "check_against_measurements": {"summary": "The barriers were compared with published measurements on 249 pairs, whatever face was measured and with a pair's two barriers related by its measured gap, and were 0.45 eV off for electrons and 0.53 for holes (root mean square), with the largest misses on wide gaps. Their differences between two substrates under one metal beat predicting none, though for electrons only narrowly without the gaps of over 5 eV, but those between two metals on one substrate didn't: they were 0.44 eV off against 0.38, though 70% of those measured at 0.2 eV or more had the right sign. The works were compared with those of 62 pairs, mostly from liquid drops on ceramics or glass and then raised by 28% (the median by which the solid metals' calculated surface energies exceed their liquids' measured surface tensions), and were 0.76 J/m² too high on average, most of all on nitrides, SiC and diamond, and their differences were worse than predicting none (1.04 against 0.54 J/m²). The dipole is unchecked. Where two metals' barriers were calculated to differ by 0.65 eV or more, the measured difference was typically a third of that, so a ranking of metals is the calculation's, and may not hold in real contacts. The 25 electron barriers that were calculated at 0.6 eV or less, with 1.5 eV or more for holes, were 0.5 eV too low on average. About a fifth of the library was added after this comparison: most of its magnets, ordered alloys and semimetals, every crystal of over 24 atoms, and those with Pr, Nd or a noble gas. Eleven electron barriers with those metals, seven of them Cr's, were then 0.77 eV off, or 0.43 without Cr on BN, which was 2.2 eV too low. Three more were stopped unfinished.", "properties": {"electron barrier": {"bar": "missed, with an error in a change of substrate of 0.63 eV, against a bar of 0.40 and 1.31 for predicting no change", "least_change_taken_as_resolved": "0.65 eV"}, "hole barrier": {"bar": "missed, with an error in a change of substrate of 0.80 eV, against a bar of 0.40 and 1.71 for predicting no change", "least_change_taken_as_resolved": "0.8 eV"}}, "failed": {"a barrier's change between two metals on one substrate": "an error of 0.44 eV, against a bar of 0.40 and 0.38 for predicting no change", "work of separation": "an error in a change of 1.04 J/m², against a bar of 0.45 and 0.54 for predicting no change"}}, "known_limit": "Against measurements of liquid metals on crystals with a gap, this method's works of separation did worse than predicting no change. They are those of ideal, clean faces, and can be many times the measured ones, above all on diamond, SiC and nitrides. Our DFT code often warns that a k-mesh, which is shifted off Γ, lacks the crystal's symmetry. For 107 bulk crystals with that warning, the HSE06 gaps were within 0.1 eV of VASP's. Its effect on the slabs is untested.", "warnings": ["Nothing tests how far the two crystals would react in time, or whether this interface could be grown. Other faces, endings or oxygen contents can give very different values."], "caution": "Some of these results are doubtful; see the notes after them.", "substrate": {"formula": "TiO2", "space_group": "I4_1/amd", "lattice_lengths_A": [3.785, 3.785, 9.516], "face": "(101)", "cells_in_the_ending": 1, "outer_planes_before_relaxing": "O, TiO at 0.8 Å, TiO at 1.5 Å, O at 2.3 Å", "on_the_relaxed_bare_face": "each element's outermost atom lies at a depth of 0.0 Å for O and 0.8 Å for Ti", "hse06_gap_eV": 3.59, "r2scan_rvv10_gap_without_spin_orbit_coupling_eV": 2.48, "spin_orbit_coupling_included": false, "bare_ionisation_energy_eV": 8.53, "bare_electron_affinity_eV": 4.94}, "film": {"formula": "NbO", "space_group": "Pm-3m", "lattice_lengths_A": [4.208, 4.208, 4.208], "face": "(110)", "cells_in_the_ending": 1, "outer_planes_before_relaxing": "NbO, NbO at 1.5 Å, Nb₂O₂ at 3.0 Å (the cut goes through a plane of Nb₂O₂, and leaves it partly filled, with NbO)", "on_the_relaxed_bare_face": "each element's outermost atom lies at a depth of 0.0 Å for O and 0.4 Å for Nb", "note": "The lattice lengths are the unstrained crystal's, and the bare levels the strained film's.", "bare_work_function_eV": 2.6}, "fit": "3 cells of NbO(110) on 4 of TiO₂(101), with [1-11] along [010], in 77.5 Å² and 216 atoms; the film is strained by +3.9% and −0.7% in the plane and −1.4% along its normal", "values": {"electron_barrier_eV": 0.14, "hole_barrier_eV": 3.45, "work_of_separation_J_per_m2": 1.4, "shortest_distance_across_A": 1.95, "interface_dipole_eV": -2.49}, "standard_errors": {"electron_barrier_eV": 0.2, "hole_barrier_eV": 0.2, "interface_dipole_eV": 0.2}, "definitions": {"electron_barrier_eV": "The substrate's conduction edge less the Fermi level.", "hole_barrier_eV": "The Fermi level less the substrate's valence edge.", "work_of_separation_J_per_m2": "The energy to part the interface into two relaxed slabs, with the film still strained.", "shortest_distance_across_A": "The shortest distance between an atom of the substrate and one of the film.", "interface_dipole_eV": "How far joining raises the film's levels against the substrate's, from where a common vacuum level puts them.", "standard_errors": "Rough allowances for tied endings, a field in a slab, charge in r²SCAN's bands or a semimetal's gap on the k-mesh. They aren't statistical, and leave out the method's own error."}, "search": ["the learned potential PET-MAD, with D3's dispersion, relaxed 32 placings, and has a work of separation of 1.42 J/m² for this one", "TiO₂ ends, before relaxing and in one cell of its face, in O, TiO at 0.8 Å, TiO at 1.5 Å, O at 2.3 Å", "NbO ends, before relaxing and in one cell of its face, in NbO, NbO at 1.5 Å, Nb₂O₂ at 3.0 Å (the cut goes through a plane of Nb₂O₂, and leaves it partly filled, with NbO)"], "other_endings": [], "bonding": "shortest distance across 1.95 Å (O–Ti, the film's atom first); contacts within 1.17 times their covalent radii and 0.7 Å of both atoms' shortest: O–Ti 2.6 per nm² at 1.95–2.50 Å, Nb–O 9.0 per nm² at 1.99–2.23 Å, Nb–Ti 1.3 per nm² at 2.75 Å", "structure": {"cell_A": [[-7.571, 0.0, 0.0], [0.0, -10.242, 0.0], [0.0, 0.0, 46.08]], "symbols": "O Ti O O Ti O O Ti O O Ti O O Ti O O Ti O O Ti O O Ti O O Ti O O Ti O O Ti O O Ti O O Ti O O Ti O O Ti O O Ti O O Ti O O Ti O O Ti O O Ti O O Ti O O Ti O O Ti O O Ti O O Ti O O Ti O O Ti O O Ti O O Ti O O Ti O O Ti O O Ti O O Ti O O Ti O O Ti O O Ti O O Ti O O Ti O O Ti O O Ti O O Ti O O Ti O O Ti O O Ti O O Ti O O Ti O O Ti O O Ti O Nb O Nb O Nb Nb O O Nb O Nb Nb O O Nb O Nb Nb O O Nb O Nb O Nb O Nb O Nb Nb O O Nb O Nb Nb O O Nb O Nb Nb O O Nb O Nb O Nb O Nb O Nb Nb O O Nb O Nb Nb O O Nb O Nb Nb O O Nb O Nb O", "substrate_atoms": 144, "positions_from_the_learned_potential_A": [[-5.68, -4.17, 6.66], [-5.68, -2.56, 7.51], [-3.79, -2.06, 7.29], [-5.68, -0.61, 8.06], [-3.79, -0.23, 8.08], [-5.68, -3.5, 9.02], [-3.79, -0.62, 10.12], [-5.67, -3.98, 10.91], [-3.79, -3.58, 11.04], [-5.68, -2.1, 11.6], [-3.79, -1.74, 11.74], [-5.68, -5.01, 12.48], [-3.79, -2.07, 13.65], [-3.79, -0.22, 14.38], [-3.79, -4.98, 14.53], [-5.68, -3.5, 15.11], [-3.79, -3.13, 15.26], [-3.79, -1.29, 15.99], [-3.79, -3.47, 17.16], [-3.79, -1.62, 17.9], [-5.68, -1.26, 18.04], [-5.68, -4.9, 18.63], [-3.79, -4.53, 18.78], [-3.79, -2.69, 19.51], [-3.79, -4.87, 20.68], [-3.79, -3.02, 21.41], [-5.67, -2.69, 21.61], [-3.77, -1.18, 22.19], [-5.67, -0.81, 22.22], [-3.68, -4.16, 23.02], [-5.83, -1.22, 24.12], [-3.68, -4.54, 24.95], [-5.64, -4.09, 24.9], [-3.71, -2.66, 25.54], [-5.61, -2.31, 25.61], [-5.54, -0.56, 26.46], [-1.9, -4.17, 6.66], [-1.9, -2.56, 7.51], [-0.0, -2.06, 7.29], [-1.9, -0.61, 8.06], [-0.01, -0.23, 8.08], [-1.89, -3.5, 9.02], [-0.0, -0.62, 10.12], [-1.89, -3.98, 10.91], [-7.57, -3.58, 11.04], [-1.89, -2.1, 11.6], [-0.0, -1.74, 11.74], [-1.89, -5.01, 12.48], [-0.0, -2.07, 13.65], [-0.0, -0.22, 14.38], [-0.0, -4.98, 14.53], [-1.89, -3.5, 15.11], [-0.0, -3.13, 15.26], [-0.0, -1.29, 15.99], [-0.0, -3.47, 17.16], [-0.0, -1.62, 17.9], [-1.89, -1.26, 18.04], [-1.89, -4.9, 18.63], [-0.0, -4.53, 18.78], [-0.0, -2.69, 19.51], [-0.0, -4.87, 20.68], [-0.0, -3.02, 21.41], [-1.89, -2.66, 21.58], [-7.57, -1.17, 22.06], [-1.87, -0.79, 22.21], [-0.04, -4.13, 23.05], [-1.71, -1.18, 24.19], [-7.5, -4.59, 24.89], [-1.82, -4.18, 25.17], [-0.01, -2.69, 25.95], [-1.89, -2.15, 25.67], [-2.29, -0.58, 26.65], [-3.79, -9.29, 6.66], [-3.79, -7.68, 7.51], [-1.89, -7.18, 7.29], [-3.79, -5.73, 8.06], [-1.9, -5.35, 8.08], [-3.79, -8.62, 9.02], [-1.89, -5.74, 10.12], [-3.78, -9.1, 10.91], [-1.89, -8.7, 11.04], [-3.79, -7.22, 11.6], [-1.89, -6.86, 11.74], [-3.79, -10.13, 12.48], [-1.89, -7.19, 13.65], [-1.89, -5.34, 14.38], [-1.89, -10.1, 14.53], [-3.79, -8.62, 15.11], [-1.89, -8.26, 15.26], [-1.89, -6.41, 15.99], [-1.89, -8.59, 17.16], [-1.89, -6.74, 17.9], [-3.79, -6.38, 18.04], [-3.79, -10.02, 18.63], [-1.89, -9.65, 18.78], [-1.89, -7.81, 19.51], [-1.89, -9.99, 20.68], [-1.89, -8.14, 21.41], [-3.79, -7.82, 21.59], [-1.89, -6.32, 22.16], [-3.79, -5.92, 22.21], [-1.86, -9.23, 23.07], [-3.88, -6.39, 24.11], [-1.91, -9.58, 24.96], [-3.8, -9.26, 24.97], [-1.89, -7.63, 25.85], [-3.89, -7.4, 25.6], [-3.74, -5.7, 26.49], [-0.0, -9.29, 6.66], [-0.0, -7.68, 7.51], [-5.68, -7.18, 7.29], [-0.0, -5.73, 8.06], [-5.69, -5.35, 8.08], [-0.0, -8.62, 9.02], [-5.68, -5.74, 10.12], [-7.57, -9.1, 10.91], [-5.68, -8.7, 11.04], [-0.0, -7.22, 11.6], [-5.68, -6.86, 11.74], [-0.0, -10.13, 12.48], [-5.68, -7.19, 13.65], [-5.68, -5.34, 14.38], [-5.68, -10.1, 14.53], [-0.0, -8.62, 15.11], [-5.68, -8.26, 15.26], [-5.68, -6.41, 15.99], [-5.68, -8.59, 17.16], [-5.68, -6.74, 17.9], [-0.0, -6.38, 18.04], [-0.0, -10.02, 18.63], [-5.68, -9.65, 18.78], [-5.68, -7.81, 19.51], [-5.68, -9.99, 20.68], [-5.68, -8.14, 21.41], [-0.01, -7.8, 21.58], [-5.69, -6.3, 22.12], [-0.0, -5.93, 22.24], [-5.75, -9.23, 23.05], [-7.56, -6.35, 24.3], [-5.77, -9.64, 24.92], [-0.05, -9.27, 25.3], [-5.67, -7.93, 25.95], [-7.5, -7.31, 26.0], [-6.87, -5.6, 26.75], [-1.98, -1.81, 39.01], [-0.53, -0.26, 39.42], [-7.26, -0.85, 37.69], [-3.3, -0.92, 37.87], [-4.54, -0.08, 36.46], [-2.04, -1.78, 36.39], [-0.78, -0.06, 36.22], [-3.24, -8.64, 36.59], [-2.14, -9.4, 34.91], [-0.8, -2.62, 34.92], [-2.08, -1.73, 33.44], [-4.63, -0.02, 33.44], [-3.35, -8.56, 33.44], [-0.84, -0.02, 33.45], [-7.19, -0.87, 31.97], [-3.32, -0.9, 32.0], [-4.54, -0.06, 30.49], [-2.0, -1.75, 30.46], [-0.73, -0.04, 30.34], [-3.29, -8.6, 30.64], [-2.05, -9.18, 29.14], [-0.77, -2.51, 29.07], [-4.21, -0.05, 27.86], [-3.42, -8.46, 27.76], [-4.51, -5.23, 39.01], [-3.05, -3.68, 39.42], [-2.21, -4.26, 37.69], [-5.82, -4.33, 37.87], [-7.07, -3.49, 36.46], [-4.56, -5.19, 36.39], [-3.3, -3.48, 36.22], [-5.76, -1.81, 36.59], [-4.67, -2.57, 34.91], [-3.32, -6.03, 34.92], [-4.61, -5.15, 33.44], [-7.15, -3.43, 33.44], [-5.88, -1.73, 33.44], [-3.36, -3.43, 33.45], [-2.12, -4.28, 31.97], [-5.91, -4.31, 32.02], [-7.19, -3.5, 30.53], [-4.63, -5.19, 30.57], [-3.27, -3.49, 30.39], [-5.89, -1.74, 30.59], [-4.72, -2.64, 29.25], [-3.43, -6.02, 29.27], [-7.29, -3.74, 27.87], [-5.43, -2.98, 27.49], [-7.03, -8.64, 39.01], [-5.58, -7.09, 39.42], [-4.73, -7.68, 37.69], [-0.77, -7.75, 37.87], [-2.02, -6.91, 36.46], [-7.08, -8.6, 36.39], [-5.83, -6.89, 36.22], [-0.71, -5.22, 36.59], [-7.19, -5.99, 34.91], [-5.85, -9.44, 34.92], [-7.13, -8.56, 33.44], [-2.1, -6.85, 33.44], [-0.83, -5.15, 33.44], [-5.89, -6.84, 33.45], [-4.67, -7.7, 31.98], [-0.78, -7.74, 31.99], [-2.04, -6.88, 30.56], [-6.97, -8.63, 30.42], [-5.88, -6.85, 30.35], [-0.77, -5.23, 30.61], [-7.41, -6.11, 28.86], [-5.73, -9.46, 29.04], [-2.31, -6.66, 27.78], [-1.33, -4.92, 27.96]], "relaxed_positions_A": [[-5.68, -4.17, 6.66], [-5.68, -2.56, 7.51], [-3.79, -2.06, 7.29], [-5.68, -0.61, 8.06], [-3.79, -0.23, 8.08], [-5.68, -3.5, 9.02], [-3.79, -0.62, 10.12], [-5.67, -3.98, 10.91], [-3.79, -3.58, 11.04], [-5.68, -2.1, 11.6], [-3.79, -1.74, 11.74], [-5.68, -5.01, 12.48], [-3.79, -2.07, 13.65], [-3.79, -0.22, 14.38], [-3.79, -4.98, 14.53], [-5.68, -3.5, 15.11], [-3.79, -3.13, 15.26], [-3.79, -1.29, 15.99], [-3.79, -3.47, 17.16], [-3.79, -1.62, 17.9], [-5.68, -1.26, 18.04], [-5.68, -4.9, 18.63], [-3.79, -4.53, 18.78], [-3.79, -2.69, 19.51], [-3.79, -4.87, 20.68], [-3.79, -3.02, 21.41], [-5.67, -2.67, 21.58], [-3.78, -1.18, 22.19], [-5.67, -0.82, 22.24], [-3.7, -4.14, 23.03], [-5.81, -1.19, 24.13], [-3.7, -4.55, 24.97], [-5.66, -4.1, 24.97], [-3.74, -2.66, 25.53], [-5.65, -2.3, 25.64], [-5.53, -0.5, 26.46], [-1.9, -4.17, 6.66], [-1.9, -2.56, 7.51], [-0.0, -2.06, 7.29], [-1.9, -0.61, 8.06], [-0.01, -0.23, 8.08], [-1.89, -3.5, 9.02], [-0.0, -0.62, 10.12], [-1.89, -3.98, 10.91], [-7.57, -3.58, 11.04], [-1.89, -2.1, 11.6], [0.0, -1.74, 11.74], [-1.89, -5.01, 12.48], [0.0, -2.07, 13.65], [0.0, -0.22, 14.38], [0.0, -4.98, 14.53], [-1.89, -3.5, 15.11], [0.0, -3.13, 15.26], [0.0, -1.29, 15.99], [0.0, -3.47, 17.16], [0.0, -1.62, 17.9], [-1.89, -1.26, 18.04], [-1.89, -4.9, 18.63], [0.0, -4.53, 18.78], [0.0, -2.69, 19.51], [0.0, -4.87, 20.68], [0.0, -3.02, 21.41], [-1.89, -2.65, 21.56], [-7.57, -1.18, 22.08], [-1.87, -0.81, 22.22], [-0.03, -4.12, 23.06], [-1.73, -1.16, 24.19], [-7.52, -4.6, 24.95], [-1.83, -4.2, 25.2], [-0.04, -2.65, 25.95], [-1.93, -2.16, 25.67], [-2.33, -0.59, 26.62], [-3.79, -9.29, 6.66], [-3.79, -7.68, 7.51], [-1.89, -7.18, 7.29], [-3.79, -5.73, 8.06], [-1.9, -5.35, 8.08], [-3.79, -8.62, 9.02], [-1.89, -5.74, 10.12], [-3.78, -9.1, 10.91], [-1.89, -8.7, 11.04], [-3.79, -7.22, 11.6], [-1.89, -6.86, 11.74], [-3.79, -10.13, 12.48], [-1.89, -7.19, 13.65], [-1.89, -5.34, 14.38], [-1.89, -10.1, 14.53], [-3.79, -8.62, 15.11], [-1.89, -8.26, 15.26], [-1.89, -6.41, 15.99], [-1.89, -8.59, 17.16], [-1.89, -6.74, 17.9], [-3.79, -6.38, 18.04], [-3.79, -10.02, 18.63], [-1.89, -9.65, 18.78], [-1.89, -7.81, 19.51], [-1.89, -9.99, 20.68], [-1.89, -8.14, 21.41], [-3.79, -7.8, 21.58], [-1.89, -6.32, 22.17], [-3.78, -5.92, 22.24], [-1.85, -9.22, 23.07], [-3.85, -6.36, 24.15], [-1.91, -9.57, 24.93], [-3.79, -9.25, 24.98], [-1.89, -7.65, 25.88], [-3.89, -7.39, 25.65], [-3.74, -5.69, 26.54], [-0.0, -9.29, 6.66], [-0.0, -7.68, 7.51], [-5.68, -7.18, 7.29], [-0.0, -5.73, 8.06], [-5.69, -5.35, 8.08], [-0.0, -8.62, 9.02], [-5.68, -5.74, 10.12], [-7.57, -9.1, 10.91], [-5.68, -8.7, 11.04], [0.0, -7.22, 11.6], [-5.68, -6.86, 11.74], [0.0, -10.13, 12.48], [-5.68, -7.19, 13.65], [-5.68, -5.34, 14.38], [-5.68, -10.1, 14.53], [0.0, -8.62, 15.11], [-5.68, -8.26, 15.26], [-5.68, -6.41, 15.99], [-5.68, -8.59, 17.16], [-5.68, -6.74, 17.9], [0.0, -6.38, 18.04], [0.0, -10.02, 18.63], [-5.68, -9.65, 18.78], [-5.68, -7.81, 19.51], [-5.68, -9.99, 20.68], [-5.68, -8.14, 21.41], [-0.01, -7.77, 21.56], [-5.69, -6.3, 22.15], [-0.0, -5.92, 22.27], [-5.75, -9.21, 23.04], [-7.58, -6.37, 24.29], [-5.75, -9.6, 24.89], [-0.05, -9.27, 25.29], [-5.67, -7.9, 25.96], [-7.51, -7.34, 25.93], [-6.95, -5.59, 26.76], [-2.01, -1.9, 39.07], [-0.55, -0.35, 39.48], [-7.28, -0.93, 37.74], [-3.32, -1.01, 37.93], [-4.56, -0.16, 36.52], [-2.06, -1.86, 36.45], [-0.8, -0.15, 36.28], [-3.26, -8.72, 36.65], [-2.16, -9.49, 34.97], [-0.82, -2.7, 34.98], [-2.11, -1.82, 33.5], [-4.65, -0.1, 33.5], [-3.38, -8.64, 33.5], [-0.86, -0.1, 33.51], [-7.19, -0.94, 32.04], [-3.35, -0.98, 32.07], [-4.55, -0.17, 30.53], [-2.09, -1.82, 30.46], [-0.75, -0.11, 30.46], [-3.33, -8.66, 30.69], [-2.08, -9.31, 29.26], [-0.77, -2.58, 29.13], [-4.14, -0.12, 27.83], [-3.38, -8.57, 27.8], [-4.53, -5.31, 39.07], [-3.07, -3.76, 39.48], [-2.23, -4.35, 37.74], [-5.84, -4.42, 37.93], [-7.09, -3.58, 36.52], [-4.58, -5.27, 36.45], [-3.33, -3.56, 36.28], [-5.78, -1.89, 36.65], [-4.69, -2.66, 34.97], [-3.34, -6.12, 34.98], [-4.63, -5.23, 33.5], [-7.17, -3.52, 33.5], [-5.9, -1.82, 33.5], [-3.38, -3.52, 33.51], [-2.13, -4.37, 32.06], [-5.94, -4.4, 32.08], [-7.18, -3.59, 30.57], [-4.65, -5.27, 30.59], [-3.26, -3.58, 30.49], [-5.89, -1.83, 30.64], [-4.74, -2.8, 29.32], [-3.43, -6.15, 29.32], [-7.29, -3.72, 27.86], [-5.46, -2.83, 27.51], [-7.05, -8.73, 39.07], [-5.6, -7.18, 39.48], [-4.76, -7.76, 37.74], [-0.8, -7.83, 37.93], [-2.04, -6.99, 36.52], [-7.11, -8.69, 36.45], [-5.85, -6.98, 36.28], [-0.73, -5.31, 36.65], [-7.21, -6.07, 34.97], [-5.87, -9.53, 34.98], [-7.15, -8.65, 33.5], [-2.13, -6.93, 33.5], [-0.85, -5.23, 33.5], [-5.91, -6.93, 33.51], [-4.69, -7.78, 32.05], [-0.8, -7.82, 32.05], [-2.04, -6.95, 30.61], [-6.97, -8.7, 30.46], [-5.91, -6.92, 30.41], [-0.8, -5.29, 30.63], [-7.37, -6.09, 28.89], [-5.69, -9.55, 29.09], [-2.32, -6.7, 27.79], [-1.36, -4.97, 28.0]], "largest_force_eV_per_A": 0.077}, "notes_on_the_results": {"warnings": ["The Fermi level has reached r²SCAN's own conduction band, whose carriers hold it back, so the barriers are less sure. The edges are read just behind the relaxed atoms."]}, "run_times": ["structure search with the learned potential PET-MAD and D3 (216 atoms): 678 s on 16 vCPUs (AMD EPYC).", "r²SCAN+rVV10 potentials and edges of a bulk crystal in our DFT code (6 atoms): 7 s on 16 vCPUs (Intel Xeon).", "HSE06 band edges of a bulk crystal in our DFT code (6 atoms): 8 s on 16 vCPUs (AMD EPYC).", "r²SCAN+rVV10 relaxation of a slab in our DFT code, 3 runs (72 to 216 atoms): 44 to 780 s each on 16 vCPUs (AMD EPYC, Intel Xeon).", "r²SCAN+rVV10 single point of a slab in our DFT code (216 atoms): 200 s on 60 vCPUs (Intel Xeon).", "r²SCAN+rVV10 single point of a slab in our DFT code, 2 runs (72 to 144 atoms): 89 to 96 s each on 16 vCPUs (Intel Xeon)."]}